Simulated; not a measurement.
{"series": "Adsorption of pyridine on metals with adsorbed O", "what_changes": "the metal, with its usual cover of O", "about": "These values are gathered from the members' own records, and the series may have further members that aren't given here. A pair of members is compared in the methods that have both. The methods disagree on it if two put it in opposite orders, each by more than any stated margin, and it's otherwise too close to tell if one is within that margin. Signs are counted likewise. A percentage is null where the mean size is within the margin. Agreement between methods doesn't show that they're right.", "quantities": [{"quantity": "adsorption energy, in eV", "methods_and_checks": ["Plane-wave PAW DFT, with one adsorbate in a periodic slab's cell. A learned potential proposed the poses, r²SCAN+rVV10 relaxed the best, and the other functionals took its lowest structure, which they relaxed again on metals and left as it was elsewhere, so another form may be lower in them. Each value is for the lowest structure found in which the adsorbate stays whole, counted from the clean slab and the free adsorbate, and is negative for binding. A member that reacted in every start, or in effect in its lowest structure, is missing. Reactions weren't searched for and no barrier was calculated, so a member with no remark on a lower product may be only metastable too. Members can also differ in their cell, as each one's coverage shows, and unlike surfaces in their slab's thickness and in how fully they're ended."], "members": [{"member": "Mo(110), with half a layer of O in threefold hollows (2×1)", "note": "0.9 per nm²; N bonded to the surface's Mo at 2.34 Å; its class is unchecked against measurements", "r²SCAN+rVV10": -1.3, "rev-vdW-DF2": -1.15, "vdW-DF2": -0.83}, {"member": "Ru(0001), with a quarter layer of O in hcp hollows (2×2)", "note": "1.0 per nm²; N bonded to the surface's Ru at 2.21 Å; its class is unchecked against measurements", "r²SCAN+rVV10": -1.59, "rev-vdW-DF2": -1.42, "vdW-DF2": -1.12}, {"member": "W(110), with half a layer of O in threefold hollows (2×1)", "note": "0.9 per nm²; N bonded to the surface's W at 2.30 Å; its class is unchecked against measurements", "r²SCAN+rVV10": -1.29, "rev-vdW-DF2": -1.16, "vdW-DF2": -0.9}, {"member": "Ir(111), with a quarter layer of O in fcc hollows (2×2)", "note": "1.0 per nm²; N bonded to the surface's Ir at 2.13 Å; the search also met a lower product of a reaction, at -2.43 eV in r²SCAN+rVV10; its class is unchecked against measurements", "r²SCAN+rVV10": -1.72, "rev-vdW-DF2": -1.51, "vdW-DF2": -1.12}, {"member": "Pt(111), with a quarter layer of O in fcc hollows (2×2)", "note": "0.9 per nm²; N bonded to the surface's Pt at 2.12 Å; the search also met a lower product of a reaction, at -2.31 eV in r²SCAN+rVV10; its class is unchecked against measurements", "r²SCAN+rVV10": -1.45, "rev-vdW-DF2": -1.26, "vdW-DF2": -0.98}], "agreement": {"margin": 0.05, "all methods": {"on_each_member's_sign": {"agree": 5, "disagree": 0}, "on_each_pair's_order": {"agree": 8, "disagree": 0, "too_close_to_tell": 2}}, "rev-vdW-DF2 against r²SCAN+rVV10": {"on_each_member's_sign": {"agree": 5, "disagree": 0}, "on_each_pair's_order": {"agree": 9, "disagree": 0, "too_close_to_tell": 1}, "mean_difference": 0.17, "mean_absolute_difference_as_percent_of_the_mean_size": 11.6, "mean_absolute_difference_in_changes_between_members_as_percent_of_their_mean_size": 17.4}, "vdW-DF2 against r²SCAN+rVV10": {"on_each_member's_sign": {"agree": 5, "disagree": 0}, "on_each_pair's_order": {"agree": 8, "disagree": 0, "too_close_to_tell": 2}, "mean_difference": 0.48, "mean_absolute_difference_as_percent_of_the_mean_size": 32.7, "mean_absolute_difference_in_changes_between_members_as_percent_of_their_mean_size": 36.5}}}]}